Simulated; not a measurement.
{"formula": "LiCa3PtO6", "space_group": "R-3c", "property": "Bader charges", "method": {"name": "r²SCAN, with Bader's analysis of the density", "program": "our DFT code", "known_error": "In our tests on over 100 crystals, our DFT code's and VASP's mean charges of an element differed by 0.01 e in the median, and by about 0.3 e at most, in perchlorates, where our DFT code's match a calculation with all the electrons."}, "notes": ["A Bader charge is not an oxidation state: in a salt it's usually smaller, and in an alloy it also counts how the atoms share the space.", "Our own script averages the atoms' charges, and gives any maximum of the density on a bond between two like atoms of a non-metal or metalloid to those atoms.", "Electrons between the atoms, as in an electride, count as an atom's unless the density has a maximum there.", "The values leave out spin–orbit coupling.", "The remaining notes are on the crystal's structure and ground state.", "Without a U, r²SCAN can turn an insulating oxide or halide with moments into a metal.", "The magnetic orders were compared without spin–orbit coupling, which is strong on Pt, and can change which is lowest.", "r²SCAN can give a metal moments that are too large, or that the real one lacks, and can choose the wrong order."], "caution": "The crystal's structure or ground state is in some doubt; see the notes after the results.", "values": {"mean_charges_e": {"Li": 0.9, "Ca": 1.59, "Pt": 1.69, "O": -1.23}, "mean_basin_volumes_Å3": {"Li": 3.3, "Ca": 11.5, "Pt": 11.1, "O": 13.8}}, "structure": {"cell": {"a": 9.205, "c": 10.772}, "sites": [["Li", "6a", 0, 0, 0.25], ["Ca", "18e", 0.3581, 0, 0.25], ["Pt", "6b", 0, 0, 0], ["O", "36f", 0.0286, 0.1866, 0.3928]], "relaxed_in": "r²SCAN", "starting_structure": "a guess, made by putting other elements into a known structure and scaling its cell"}, "ground_state": {"method": "r²SCAN", "program": "our DFT code", "energy_above_hull_meV_per_atom": 0, "magnetic_order": "ferromagnetic"}, "notes_on_the_results": {"notes": ["The remaining notes are on the crystal's structure and ground state.", "The Pt ions lie on a symmetry axis and, by a rough count from the net moment, may have their d level partly filled. Uniform strains that split it led to no clearly lower state, but no run started from a Jahn–Teller distortion that alternates from ion to ion. So r²SCAN could have missed a gap that needs such a distortion, or an order of the orbitals or charges.", "Spin–orbit coupling takes the ground state's largest spin moment from 0.32 to 0.21 μB."]}, "run_times": {"this_property": ["Our DFT code, r²SCAN single point with Bader charges (22 atoms, 8×8×8 k-mesh, spin-polarised): 55 s on 16 vCPUs (Intel Xeon)."]}}